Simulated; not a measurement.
{"property": "nucleation of a metal on a surface: a small cluster, flat against heaped", "metal": "Mn", "atoms": 3, "substrate": "monolayer MoSe₂", "series": ["Mn clusters on monolayer MoSe₂, by the number of atoms", "Clusters of 3 atoms on monolayer MoSe₂, by the metal", "Clusters of 3 Mn atoms, by the substrate"], "slab": "It's one free-standing layer. Its cell has 48 atoms.", "method": "Plane-wave PAW DFT, with a dipole correction, a 2×2 k-mesh and 0.03 eV of Gaussian smearing, from which the energies are extrapolated to none. r²SCAN+rVV10 (cutoff 510 eV) chose the structures. PBEsol (420 eV) and rev-vdW-DF2 (420 eV) relaxed those again wherever they give a value, with no wider search. Each of these has its own lattice constant. In the DFT code each final energy had a search for lower electronic states with collinear spins, which doesn't try every magnetic order. There is no spin–orbit, zero-point or thermal term, and no vibrations were calculated. The free atom is in each method's lowest state, which needn't be the real atom's.", "search": "The learned potentials PET-MAD-S v1.6.0 and PET-OMat-S v1.0.0 (with D3) and a third one relaxed 370 random, grown and altered starts, and any that split or came within 4.3 Å of its periodic image was dropped. r²SCAN+rVV10 at 450 eV on a 1×1 k-mesh shifted off Γ began to relax 18 of their low structures, and went on with 9, of which 5 had the full settings. A potential also chose some of the relaxations' steps, but every structure here ends on DFT's own forces (at most 0.06 eV/Å, or 0.08 in the other relaxed methods).", "definitions": "A cluster is heaped if an atom sits on top of others, or stands over 1.2 Å above one and clearly further from the slab, so an upright one counts. Any other is called flat, and can be tilted, puckered or even three-dimensional. Either may be a saddle. One under which a bond of the slab has parted counts apart, as reacted. Reactions, alloying and defects weren't searched for. But for their difference, the energies are of the lower of flat and heaped, and a positive binding is a gain.", "known_errors": "This method missed our own marks against measurements. In r²SCAN+rVV10, dimers' binding on metals had a median error of 47% (0.09 eV; always guessing the measured median gives 34%), too strong in 6 of 14, with the right sign in 10 of 11 changes over 0.1 eV. Lone atoms' binding, nearly all on metals, had a median error of 26% (0.53 eV; always guessing the measured median gives 15%), too strong in 21 of 26, with the right sign in 48 of 62 changes over 0.1 eV. Whether the flat cluster of six is the lower gave the observed wetting in 50 of 59 pairs, and wrongly said 'wets' in 9 and 'does not wet' in 0, while guessing that metals alone are wetted gets 50. No nitride, silica or passivated face was among these. A search of twice the effort from another seed, on 25 random pairs of this sort, ended over 0.1 eV lower for 8 of 129 structures and as much higher for 1 (by at most 1.2 eV, or 11% of that one's binding against free atoms). It found 6 forms that the first hadn't, and missed 3. With a denser mesh (and a metal one layer thicker) or a wider sheet, the binding per atom of 12 clusters of four against free atoms moved by at most 0.09 eV (2%). Heaped less flat moved by at most 0.11 eV (10% of its mean size), but for one case whose new search missed the lowest heap, by 2.0 eV.", "doubts": ["Some of these results are doubtful; see the notes after them."], "energies_eV": {"heaped less flat, for the whole cluster (positive if flat is lower)": {"r²SCAN+rVV10": 0.1, "PBEsol": -0.3, "rev-vdW-DF2": -0.35}, "binding per atom, against lone adatoms": {"r²SCAN+rVV10": 0.59}, "binding of the last atom, against a lone adatom": {"r²SCAN+rVV10": 1.15}, "binding per atom, against free atoms": {"r²SCAN+rVV10": 1.47, "PBEsol": 1.91, "rev-vdW-DF2": 1.5}}, "agreement_on_the_sign": {"heaped less flat, for the whole cluster (positive if flat is lower)": "the methods disagree", "binding per atom, against lone adatoms": "all 3 methods agree"}, "reacted_over_the_lowest_intact_in_r²SCAN+rVV10_eV": -2.05, "structures_in_r²SCAN+rVV10": {"surface_cell_ang": [[13.22, 0.0], [6.61, 11.44]], "flat": {"shape": "planar", "raised_atoms": 0, "distances_between_neighbours_ang": [2.84, 2.84, 2.84], "each_atom's_nearest_in_the_slab_ang": ["Se 2.59, Se 2.82, Se 2.82", "Se 2.59, Se 2.82, Se 2.82", "Se 2.59, Se 2.82, Se 2.82"], "heights_over_the_clean_slab's_highest_atom_but_H_ang": [1.96, 1.96, 1.96], "largest_move_of_a_slab_atom_but_H_ang": 0.06, "bader_charge_e": 1.3, "atoms'_Hirshfeld_moments_muB": [4.7, 4.7, 4.7], "moment_of_the_cell_muB": 15.0, "highest_filled_and_lowest_empty_level_on_the_mesh_from_the_vacuum_eV": [-4.22, -3.62], "binding_within_the_cluster_lifted_off_and_frozen_eV": 1.96, "binding_of_that_frozen_cluster_to_the_slab_eV": 2.44, "distance_to_its_periodic_image_ang": 10.4, "atoms_from_its_middle_ang": ["Mn 0.00 1.64 0.00", "Mn 1.42 -0.82 0.00", "Mn -1.42 -0.82 0.00"], "nearest_slab_atoms_ang": ["Se 0.00 0.00 -2.00", "Se -1.65 2.87 -1.93", "Se 1.66 -2.86 -1.93", "Se -1.66 -2.86 -1.93", "Se -3.30 -0.01 -1.93", "Se 3.31 -0.01 -1.93", "Se 1.65 2.87 -1.93"]}, "heaped": {"shape": "planar", "raised_atoms": 1, "distances_between_neighbours_ang": [2.61, 2.61, 3.05], "each_atom's_nearest_in_the_slab_ang": ["Se 3.85", "Se 2.41, Se 2.50, Se 2.61", "Se 2.41, Se 2.50, Se 2.61"], "heights_over_the_clean_slab's_highest_atom_but_H_ang": [3.68, 1.6, 1.6], "largest_move_of_a_slab_atom_but_H_ang": 0.25, "bader_charge_e": 1.25, "atoms'_Hirshfeld_moments_muB": [4.9, -4.3, -4.3], "moment_of_the_cell_muB": -3.0, "highest_filled_and_lowest_empty_level_on_the_mesh_from_the_vacuum_eV": [-3.79, -3.47], "binding_within_the_cluster_lifted_off_and_frozen_eV": 1.87, "binding_of_that_frozen_cluster_to_the_slab_eV": 2.43, "distance_to_its_periodic_image_ang": 10.2, "atoms_from_its_middle_ang": ["Mn 0.23 0.14 1.38", "Mn -0.88 1.25 -0.69", "Mn 0.65 -1.39 -0.69"], "nearest_slab_atoms_ang": ["Se -1.15 -0.66 -2.12", "Se 0.75 2.35 -2.24", "Se 2.41 -0.52 -2.24", "Se -2.67 2.30 -2.28", "Se 0.66 -3.47 -2.28", "Mo -0.95 1.34 -3.91", "Mo 0.68 -1.49 -3.91"]}, "reacted": {"shape": "planar", "distances_between_neighbours_ang": [2.45, 2.56, 2.64], "each_atom's_nearest_in_the_slab_ang": ["Se 2.42, Se 2.42, Se 2.43", "Se 2.37, Se 2.40, Se 2.50, Mo 2.54, Mo 2.55", "Se 2.39, Se 2.40, Se 2.44"], "heights_over_the_clean_slab's_highest_atom_but_H_ang": [0.55, 0.02, 0.72], "slab_bonds_parted": {"Mo–Se": 3}, "largest_move_of_a_slab_atom_but_H_ang": 2.36, "bader_charge_e": 2.06, "atoms'_Hirshfeld_moments_muB": [3.7, -3.2, -3.9], "moment_of_the_cell_muB": -3.0, "highest_filled_and_lowest_empty_level_on_the_mesh_from_the_vacuum_eV": [-4.8, -4.27], "distance_to_its_periodic_image_ang": 10.7, "atoms_from_its_middle_ang": ["Mn 1.19 0.77 0.12", "Mn -1.20 0.73 -0.41", "Mn 0.01 -1.50 0.29"], "nearest_slab_atoms_ang": ["Se -3.44 -0.04 -0.38", "Se -0.36 0.24 1.89", "Se 1.77 -2.98 -0.42", "Se -1.67 3.09 -0.39", "Se 1.74 3.07 -0.41", "Se 3.44 -0.01 -0.41", "Se -1.74 -3.09 -0.34", "Mo -1.73 -1.19 -1.98", "Mo 0.04 2.19 -2.10", "Mo 1.72 -0.99 -2.04", "Mo -3.28 2.00 -2.06", "Mo 3.32 1.94 -2.11", "Mo 0.00 -3.83 -2.09", "Se -0.05 0.04 -3.47"]}}, "lone_adatom": {"binding_against_the_free_atom_eV": {"r²SCAN+rVV10": 0.88}, "in_r²SCAN+rVV10": {"each_atom's_nearest_in_the_slab_ang": ["Se 2.61, Se 2.61, Se 2.62"], "heights_over_the_clean_slab's_highest_atom_but_H_ang": [1.75], "largest_move_of_a_slab_atom_but_H_ang": 0.08, "bader_charge_e": 0.67, "atoms'_Hirshfeld_moments_muB": [5.2], "moment_of_the_cell_muB": 5.0, "highest_filled_and_lowest_empty_level_on_the_mesh_from_the_vacuum_eV": [-3.9, -3.72]}}, "free_atom's_unpaired_electrons": {"r²SCAN+rVV10": 5.0, "PBEsol": 5.0, "rev-vdW-DF2": 5.0, "HSE06+D3(BJ)": 5.0}, "clean_slab_in_r²SCAN+rVV10": {"band_edges_from_the_vacuum_on_a_3x3_mesh_through_Gamma_eV": [-5.58, -4.01]}, "other_runs": "Those of the lone adatom, the clean slab and the other references are in this pair's record of two atoms, and each smaller cluster's in its own.", "notes_on_the_results": {"doubts": ["With 2 and 3 Mn a reacted structure lies lower in r²SCAN+rVV10, so the intact ones that the energies use are only metastable."]}, "run_times": ["relaxations with a learned potential, and not DFT, 4 runs (51 atoms): 1 to 8 s each on one shared H100.", "search for a cluster's structures on the learned potential PET-MAD-S v1.6.0 (51 atoms): 310 s on 8 vCPUs (AMD EPYC).", "search for a cluster's structures on the learned potential PET-OMat-S v1.0.0 (51 atoms): 264 s on 8 vCPUs (AMD EPYC).", "r²SCAN+rVV10 points of a first look at a cluster, in the DFT code, 5 runs (51 atoms): 13 to 15 s each on one H100.", "r²SCAN+rVV10 points of a first look at a cluster (first steps chosen on PET-MAD-S v1.6.0, corrected to them), in the DFT code, 7 runs (51 atoms): 20 to 30 s each on one H100.", "r²SCAN+rVV10 points of a first look at a cluster (first steps chosen on PET-OMat-S v1.0.0, corrected to them), in the DFT code, 6 runs (51 atoms): 19 to 23 s each on one H100.", "r²SCAN+rVV10 points that relax a cluster (first steps chosen on PET-OMat-S v1.0.0, corrected to them), in the DFT code, 4 runs (51 atoms): 14 to 46 s each on one H100.", "r²SCAN+rVV10 points that relax a cluster, in the DFT code (51 atoms): 11 s on one H100.", "r²SCAN+rVV10 points that relax a cluster (first steps chosen on PET-MAD-S v1.6.0, corrected to them), in the DFT code, 4 runs (51 atoms): 26 to 39 s each on one H100.", "r²SCAN+rVV10 points that relax a cluster, with the search for lower states (first steps chosen on PET-OMat-S v1.0.0, corrected to them), in the DFT code (51 atoms): 60 s on one H100.", "r²SCAN+rVV10 points that relax a cluster, with the search for lower states, in the DFT code (51 atoms): 28 s on one H100.", "r²SCAN+rVV10 points that relax a cluster, with the search for lower states (first steps chosen on PET-MAD-S v1.6.0, corrected to them), in the DFT code, 3 runs (51 atoms): 46 to 77 s each on one H100.", "PBEsol points that relax a cluster, with the search for lower states (first steps chosen on PET-OMat-S v1.0.0, corrected to them), in the DFT code (51 atoms): 28 s on one H100.", "rev-vdW-DF2 points that relax a cluster, with the search for lower states (first steps chosen on PET-OMat-S v1.0.0, corrected to them), in the DFT code (51 atoms): 25 s on one H100.", "r²SCAN+rVV10 single points of a cluster lifted off its slab, with the search for lower states, in the DFT code, 2 runs (3 atoms): 14 to 26 s each on one H100.", "PBEsol points that relax a cluster, with the search for lower states (first steps chosen on PET-MAD-S v1.6.0, corrected to them), in the DFT code (51 atoms): 34 s on one H100.", "rev-vdW-DF2 points that relax a cluster, with the search for lower states (first steps chosen on PET-MAD-S v1.6.0, corrected to them), in the DFT code (51 atoms): 34 s on one H100."]}